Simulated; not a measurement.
{"formula": "GeTaF7", "space_group": "P2_1/m", "property": "effective masses", "method": {"name": "r²SCAN+rVV10 without spin–orbit coupling or phonons, as the bare bands' conductivity masses, averaged over each edge's carriers at 300 K", "program": "The DFT code and BoltzTraP2 26.3.1"}, "notes": ["The layers lie in the bc plane.", "A carrier's mass is the harmonic mean over directions.", "The distance to the next band is the least at one k-point, among the states within 0.1 eV of the edge.", "Spin–orbit coupling on its heavy atoms can change the masses markedly.", "Coordinates of k are in the reciprocal axes of the conventional cell.", "The remaining notes are on the crystal's structure and ground state.", "The gap of a halide in r²SCAN+rVV10 is typically 25 to 35% too narrow, by our tests."], "caution": "Some of these results are doubtful; see the notes after them.", "values": {"electron_mass_mₑ": 7.2, "electron_masses_by_direction_mₑ": {"at 11° from the normal to the ab plane": 5.1, "along b": 6.1, "at 11° from a": 19}, "electron_mass_within_layers_mₑ": 5.7, "electron_density_of_states_mass_mₑ": 7.8, "effective_density_of_conduction_states_at_300_K_per_cm3": 5.5e+20, "conduction_bottom_at": "zone-boundary point k = (0.5, 0, −0.5)", "distance_to_the_next_conduction_band_eV": 0.0, "hole_mass_mₑ": 6.1, "hole_masses_by_direction_mₑ": {"along b": 5.2, "at 2° from [101]": 5.4, "at 18° from [10−1]": 8.5}, "hole_mass_within_layers_mₑ": 5.7, "hole_density_of_states_mass_mₑ": 11, "effective_density_of_valence_states_at_300_K_per_cm3": 8.9e+20, "valence_top_at": "near k = (0.21, 0, −0.27)", "distance_to_the_next_valence_band_eV": 0.0}, "structure": {"cell": {"a": 4.964, "b": 7.149, "c": 6.554, "beta": 92.58}, "sites": [["Ge", "2e", 0.1206, 0.25, 0.1687], ["Ta", "2e", 0.5538, 0.25, 0.6975], ["F", "2e", 0.3775, 0.25, 0.3977], ["F", "2e", 0.4289, 0.25, 1.0021], ["F", "2e", 0.8414, 0.25, 0.5228], ["F", "4f", 0.2088, 0.5635, 0.1592], ["F", "4f", 0.3137, 0.0485, 0.6944]], "relaxed_in": "r²SCAN+rVV10", "starting_structure": "a guess, made by putting other elements into another crystal's structure, and relaxing or resizing it with learned potentials"}, "ground_state": {"method": "r²SCAN+rVV10", "program": "dft", "energy_above_hull_meV_per_atom": 5, "magnetic_order": "none"}, "notes_on_the_results": {"on_the_method": {"known_error": "We have no test on bands as narrow as its electrons' and holes', whose masses depend strongly on the functional, and whose real carriers often hop as small polarons."}}, "run_times": {"this_property": ["r²SCAN+rVV10 single point with band energies, 6 runs (18 atoms, 40 k-points): from 8 s (bands at 72 k-points) to 25 s (bands at 320 k-points) on 16 vCPUs (AMD EPYC), summing to 83 s.", "r²SCAN+rVV10 single point with band energies (18 atoms, 40 k-points, bands at 1 k-point): 7 s on 4 vCPUs (AMD EPYC).", "BoltzTraP2, band interpolation and Boltzmann transport (18 atoms, 6 bands, 670 irreducible k-points): 36 s on 4 vCPUs (AMD EPYC).", "Together these used 25 vCPU-minutes."]}}